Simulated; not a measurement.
{"material": "perovskite BaTiO₃ with 1 Sn for Ti in 8 formula units, stress-free", "wanted": "its energy against competing phases", "series": ["perovskite BaTiO₃ with 1 M for Ti in 8 formula units, stress-free: M changes", "perovskite ATiO₃ with 1 Sn for Ti in 8 formula units, stress-free: A changes", "perovskite BaTiO₃ with n times 1 Sn for Ti, with its cations in a quasi-random order, stress-free: the share changes"], "method": "Plane-wave PAW DFT in VASP 6.6.1 (a patched build, r10), at 0 K and without spin, in a neutral periodic cell, Ba₈Ti₇SnO₂₄. It has a cutoff of 600 eV, mostly the GW potentials, a correction for Pulay stress, and 8 k-points, moved a quarter of a step off Γ. The learned potential PET-MAD searched for distortions from 34 shaken starts, and PBEsol relaxed its lowest 3 minima and went on from the lowest. Each functional relaxed the atoms and the lattice itself, and went on downhill wherever a vibration at Γ was unstable, alone or with a strain, whose stiffness was taken from the learned potential. So only distortions with this cell's period were tried. Each other phase has its own search and relaxations, in a cell and on a k-mesh of its own. HSE06's energies are for the r²SCAN+rVV10 structures, as PBEsol's on a fine k-mesh plus the hybrid's change from it on a coarse one.", "definitions": "A formula unit is that of the undoped host, BaTiO₃, with its share of any added or missing atoms. Energies have no zero-point or thermal part, and no surfaces. A cell's framework is the bonds of the cations on Ti's sites, up to 1.3 times each one's mean length. The cell counts as its phase while it keeps most of the ideal framework's bonds, gains few others, and keeps roughly its shape, so it may be tilted, distorted, or rebuilt around a dopant. Coordinations are Hoppe's effective ones. Other compounds of these elements, which weren't tried, may lie lower.", "known_errors": ["These energies have no check against measurements for such oxides.", "In four cases, finer k-meshes moved these energies by up to 1.5 meV per formula unit (6% of that difference), and HSE06's by up to 4 meV (1% of that one).", "A doped cell is one arrangement, and not an average over them. So the arrangement, and the cell's shape, can decide the sign of a change, and of a trend with the share.", "The learned potential slightly favours polar forms. Of the first 135 cells that were searched again from another seed, two ended lower, by 1 and 4 meV per formula unit. "], "a_formula_unit_could_split_into": {"perovskite BaTiO₃": 0.875, "perovskite BaSnO₃": 0.125}, "its energy over the compounds into which it could split, in meV per formula unit": {"r²SCAN+rVV10": -5.7, "PBEsol": -6.6, "LDA": -5.7, "HSE06": -4.5, "methods_agree_on_the_sign": "yes"}, "each_phase_in_r²SCAN+rVV10": {"perovskite": {"space_group": "R3m", "a_b_c_A": [4.021, 4.021, 4.021], "volume_per_formula_unit_A3": 65.0, "mean_bond_A_and_coordination": {"Ba": [2.841, 11.9], "Ti": [1.949, 5.1], "Sn": [2.067, 6.0]}, "framework's_bonds": {"ideal": 48, "lost": 0, "new": 0}, "largest_shift_from_an_ideal_site_A": 0.19, "HSE06_gap_eV": 4.01}, "perovskite BaTiO₃": {"space_group": "R3m", "a_b_c_A": [4.005, 4.005, 4.007], "volume_per_formula_unit_A3": 64.27, "mean_bond_A_and_coordination": {"Ba": [2.829, 11.9], "Ti": [1.952, 5.1]}, "framework's_bonds": {"ideal": 24, "lost": 0, "new": 0}, "largest_shift_from_an_ideal_site_A": 0.19, "HSE06_gap_eV": 3.87}, "perovskite BaSnO₃": {"space_group": "Pm-3m", "a_b_c_A": [4.121, 4.121, 4.121], "volume_per_formula_unit_A3": 69.98, "mean_bond_A_and_coordination": {"Ba": [2.914, 12.0], "Sn": [2.06, 6.0]}, "framework's_bonds": {"ideal": 24, "lost": 0, "new": 0}, "largest_shift_from_an_ideal_site_A": 0.0, "HSE06_gap_eV": 2.63}}, "run_times": ["a search with the learned potential PET-MAD, 3 runs (20 to 40 atoms): 73 to 203 s each on 16 vCPUs (AMD EPYC).", "PBEsol relaxation in VASP, 5 runs (40 atoms): 298 to 1,228 s each on 32 vCPUs (AMD EPYC, Intel Xeon).", "PBEsol forces on displaced atoms in VASP, 3 runs (40 atoms): 1,923 to 2,499 s each on 32 vCPUs (AMD EPYC, Intel Xeon).", "r²SCAN+rVV10 relaxation in VASP (40 atoms): 2,034 s on 32 vCPUs (Intel Xeon).", "PBEsol permittivity and Born charges by perturbation theory in VASP, 2 runs (40 atoms): 3,227 to 3,830 s each on 32 vCPUs (AMD EPYC, Intel Xeon).", "r²SCAN+rVV10 forces on displaced atoms in VASP, 3 runs (40 atoms): 1,037 to 1,741 s each on 32 vCPUs (AMD EPYC, Intel Xeon).", "r²SCAN+rVV10 relaxation under constant forces in VASP, 2 runs (40 atoms): 1,812 to 1,910 s each on 32 vCPUs (AMD EPYC).", "r²SCAN+rVV10 levels on a fine mesh in VASP (40 atoms): 1,032 s on 32 vCPUs (AMD EPYC).", "PBEsol relaxation under constant forces in VASP, 2 runs (40 atoms): 449 to 622 s each on 32 vCPUs (AMD EPYC).", "PBEsol levels on a fine mesh in VASP, 2 runs (40 atoms): 386 to 568 s each on 32 vCPUs (Intel Xeon).", "LDA relaxation in VASP (40 atoms): 401 s on 32 vCPUs (AMD EPYC).", "LDA forces on displaced atoms in VASP, 2 runs (40 atoms): 378 to 1,116 s each on 32 vCPUs (AMD EPYC).", "LDA permittivity and Born charges by perturbation theory in VASP (40 atoms): 2,366 s on 32 vCPUs (AMD EPYC).", "LDA relaxation under constant forces in VASP, 3 runs (40 atoms): 489 to 1,280 s each on 32 vCPUs (AMD EPYC, Intel Xeon).", "LDA levels on a fine mesh in VASP (40 atoms): 780 s on 32 vCPUs (AMD EPYC).", "HSE06 single point in VASP, 3 runs (20 to 40 atoms): 410 to 1,192 s each on 32 vCPUs (AMD EPYC).", "dielectric-dependent hybrid single point in VASP (40 atoms): 764 s on 32 vCPUs (AMD EPYC).", "PBEsol relaxation in VASP, 7 runs (20 atoms): 140 to 409 s each on 16 vCPUs (AMD EPYC, Intel Xeon).", "PBEsol forces on displaced atoms in VASP, 4 runs (20 atoms): 578 to 845 s each on 16 vCPUs (AMD EPYC).", "r²SCAN+rVV10 relaxation in VASP, 2 runs (20 atoms): 628 to 1,662 s each on 16 vCPUs (AMD EPYC).", "PBEsol permittivity and Born charges by perturbation theory in VASP, 2 runs (20 atoms): 1,086 to 1,120 s each on 16 vCPUs (AMD EPYC, Intel Xeon).", "r²SCAN+rVV10 forces on displaced atoms in VASP, 4 runs (20 atoms): 716 to 1,218 s each on 16 vCPUs (AMD EPYC).", "LDA relaxation in VASP, 2 runs (20 atoms): 174 to 349 s each on 16 vCPUs (AMD EPYC, Intel Xeon).", "LDA forces on displaced atoms in VASP, 2 runs (20 atoms): 438 to 547 s each on 16 vCPUs (AMD EPYC).", "PBEsol levels on a fine mesh in VASP, 2 runs (20 atoms): 127 to 291 s each on 16 vCPUs (AMD EPYC, Intel Xeon)."]}